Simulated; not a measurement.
{"formula": "FrOH·H2O", "space_group": "Amm2", "property": "orbital make-up of the electronic states", "method": {"name": "r²SCAN, with Löwdin's projections of the states", "program": "our DFT code", "known_error": "In our tests on 61 crystals, our DFT code and VASP agreed within 0.05 eV on a centre and 1 point on a share nine times in ten, but another choice of orbitals often changes a share by 10 to 60% of itself, and typically moves a centre by 0.1 eV, or by 0.3 for an early metal's d and 0.7 for a metal's p."}, "notes": ["Our DFT code projects the states on free atoms' orbitals, made orthogonal by Löwdin's method, and our own script averages over energy, so counts and shares are approximate.", "A shell's centre is the mean energy of the middle 80% of its filled states, over all its element's atoms, and its marks are the means around their 10% and 90% points. Its count includes its share of the bonds, so a formally empty shell has one too.", "What a shell has below the lowest energy that is counted, as in the 2s bands of N, O and F, is left out, so its count can be short.", "Energies are from the valence-band top, and states are counted down to −12 eV. A shell may have gaps between its marks, so its centre is a mean and needn't be a level. Weight in a distant band can pull a mark far out, and the centre too.", "The shares of the highest filled and the lowest empty state are means over any states that are degenerate with them. Those within 0.3 eV can differ, since a flatter band nearby can outweigh that state.", "The values leave out spin–orbit coupling.", "The remaining notes are on the crystal's structure and ground state.", "Nearly all the compounds of Fr from which the hull is built are copies of like elements' compounds, so a missing competing phase is likelier than usual.", "The gap in r²SCAN is typically 20 to 30% too narrow, by our tests."], "caution": "Some of these results are doubtful; see the notes after them.", "structure": {"cell": {"a": 4.381, "b": 4.485, "c": 8.214}, "sites": [["Fr", "2a", 0, 0, 0], ["O", "2b", 0.5, 0, 0.3021], ["O", "2b", 0.5, 0, 0.6497], ["H", "2b", 0.5, 0, 0.42], ["H", "4e", 0.5, 0.1859, 0.7205]], "relaxed_in": "r²SCAN", "starting_structure": "a guess, made by putting other elements into another crystal's structure, with its cell estimated from like compounds, by learned potentials and a fit to DFT's volumes"}, "values": {"filled_shells": {"O 2p": {"electrons_per_atom": 5.1, "centre_eV": -2.26, "lower_mark_eV": -6.8, "upper_mark_eV": -0.3}, "H 1s": {"electrons_per_atom": 0.4, "centre_eV": -6.19, "lower_mark_eV": -7.5, "upper_mark_eV": -3.3}}, "shares_within_0.3_eV_of_the_valence_band_top_percent": {"O 2p": 97, "the rest": 3}, "shares_within_0.3_eV_of_the_conduction_band_bottom_percent": {"H 1s": 2, "O 2p": 1, "the rest": 97}, "shares_of_the_highest_filled_state_percent": {"O 2p": 98, "the rest": 2}, "shares_of_the_lowest_empty_state_percent": {"H 1s": 2, "the rest": 98}}, "ground_state": {"method": "r²SCAN", "program": "our DFT code", "energy_above_hull_meV_per_atom": 0, "magnetic_order": "none"}, "notes_on_the_results": {"notes": ["The rest of the states lies in shells that aren't named, such as most elements' outer s, or in no orbital, as between the atoms. At the conduction-band bottom it is so large that the named shells are a poor description. Most metals' empty p shells aren't projected on, so their neighbours' counts and shares take in part of that weight."]}, "run_times": {"this_property": ["Our DFT code, r²SCAN single point with density of states (6 atoms, 294 k-points, 2,548-point k-mesh for the density of states): 12 s on 16 vCPUs (Intel Xeon)."]}}